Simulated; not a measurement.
{"subject": "Diffusion of the Al interstitial along the coincidence interface of Al3Sc(111) with N-terminated TiN(111)", "series": ["Interstitials diffusing along the coincidence interface of Al3Sc(111) with N-terminated TiN(111), in which the moving element changes", "Diffusion of the Al interstitial along interfaces of Al3Sc (L12), in which the liner or cap changes"], "method": "Plane-wave PAW r²SCAN, at a cutoff of 510 eV, with no spin–orbit coupling, zero-point energy, tunnelling or entropy. The periodic cell has 156 sites and one defect, 10.0 Å from its images. Its size is fixed, as are the atoms at its second interface, 13.0 Å away through the Al3Sc and 8.8 Å on the other side. The perfect crystal's cell has 108 sites, and meshes that are about as dense. A learned potential proposed the defect's forms and the hops between them, some of several atoms at once, from 4.5 Å into the Al3Sc, where heights are negative, to 1.0 Å beyond the interface. An optimiser of ours then relaxed on r²SCAN's forces the forms that might be lowest, and the forms and saddles of the lowest routes, aiming at 0.03 eV/Å, on 4 k-points and with a Gaussian smearing of 0.25 eV. Those runs had no spin. Each relaxed hop was traced from end to end, in steps that move no atom by more than about 1 Å, so a short one may have no points but its ends and its top. No frequencies were calculated. Each energy is a single point on 27 k-points, with a search for lower electronic states, extrapolated from a smearing of 0.15 eV. There the program solves a few k-points and interpolates to the rest, and the search's trials take a coarser mesh. The other methods are such single points on r²SCAN's deciding structures, on 27 k-points, scaled to their own volume of Al3Sc: PBEsol (480 eV, lengths × 0.9961) and RPBE (480 eV, lengths × 1.0128). Lengths, charges and moments are r²SCAN's. A route is a chain of hops that carries the defect on without end, at least partly along the named direction, and its migration barrier is its highest point over that defect's lowest form. Forms with Al on the other element's site, beside an extra atom of that, were sought too, and a barrier counts from one if it's lowest. Hops to them weren't sought systematically, though any that turned up count, and that atom wasn't followed away. The clean interface has the crystal's composition, and a strongly bound defect may mean that a real one doesn't. Each migration barrier counts from the lowest state in its own cell, so where the interface binds the mover it can have a higher one than the crystal and still carry more.", "known_errors": "In random cases without a gap, a second search, twice as hard and on another potential, changed the easiest direction's value by 0.03 eV on average (2% of the mean value), and by over 0.1 eV in 4 of 32, and the other direction's by 0.02 eV on average (1% of the mean value), and by over 0.1 eV in 3 of 32. In tests, mostly of metals' grain boundaries, a new search in a cell of about twice the area changed the easiest direction's value by 0.15 eV on average (8% of the mean value), and by over 0.1 eV in 7 of 12, and the other direction's by 0.13 eV on average (6% of the mean value), and by over 0.1 eV in 3 of 11. One ordered boundary or interface at 0 K isn't a real one, which is more disordered and has many routes.", "lab_check": "This sort missed its lab check, of activation energies along wires' interfaces. Differences between liners or caps were off by 0.39 eV, or 128% of their measured size. Real liners and caps are often amorphous, and ours are crystals.", "clean_interface": {"method": "r²SCAN", "surface_cells_of_wire_and_partner": [1, 4], "angle_between_their_shortest_lattice_vectors_deg": 0.0, "wire_strain_percent": 0, "partner_principal_strains_percent": [-3.4, -3.4], "wire_thickness_A": 13.0, "partner_thickness_A": 8.8, "wire_atoms_in_a_full_layer": 12, "wire_atoms_added_at_the_interface": 0, "wires_outer_layers": [{"atoms": 12, "spacing_from_the_partners_first_layer_A": 1.15}], "pairs_across_the_interface": {"Al-N": {"shortest_A": 1.98, "within_2.3_A": {"pairs_per_nm2": 31.1, "mean_A": 1.98}}, "Al-Ti": {"shortest_A": 2.95, "within_3.37_A": {"pairs_per_nm2": 31.1, "mean_A": 2.96}}, "Sc-N": {"shortest_A": 2.16, "within_2.89_A": {"pairs_per_nm2": 10.4, "mean_A": 2.16}}, "Sc-Ti": {"shortest_A": 3.1, "within_3.96_A": {"pairs_per_nm2": 10.4, "mean_A": 3.1}}}, "work_of_separation_J_m2": 4.72, "work_of_parting_one_layer_within_the_wire_J_m2": 2.67, "found_by": "learned potentials' searches over translations and the number of the wire's formula units, with the lowest forms relaxed in r²SCAN. The orientation and termination were chosen, and the interface was kept sharp."}, "in_the_perfect_crystal": [{"defect": "the Al interstitial", "searched": {"PET-MAD": {"starts": 114, "forms": 3, "paths": 89}, "r²SCAN": {"forms": 3, "paths": 1, "further_tops_looked_at": 4}}, "forms": [{"form": "A", "atoms_between_sites": ["Al"], "Al_atom_farthest_off_a_site": {"neighbours_A": {"Al": [2.51, 2.53, 2.53, 2.53, 2.53, 2.53]}, "next_atom_beyond_those_A": 3.45, "Voronoi_volume_A3": 15.5, "from_the_nearest_Al_site_A": 2.01}, "host_atoms_well_off_their_sites": 1, "over_the_lowest_form_eV": {"r²SCAN": 0.0}}, {"form": "B", "atoms_between_sites": ["Al", "Al"], "Al_atom_farthest_off_a_site": {"neighbours_A": {"Al": [2.42, 2.52, 2.52, 2.52, 2.52, 2.87], "Sc": [3.02, 3.02, 3.02, 3.02]}, "next_atom_beyond_those_A": 4.1, "Voronoi_volume_A3": 14.9, "from_the_nearest_Al_site_A": 1.23}, "host_atoms_well_off_their_sites": 2, "over_the_lowest_form_eV": {"r²SCAN": 0.07}}, {"form": "C", "atoms_between_sites": ["Al", "Al"], "Al_atom_farthest_off_a_site": {"neighbours_A": {"Al": [2.18, 2.55, 2.56, 2.65, 2.65], "Sc": [2.35]}, "next_atom_beyond_those_A": 2.87, "Voronoi_volume_A3": 14.4, "from_the_nearest_Al_site_A": 1.09, "Bader_charge_e": -0.71}, "host_atoms_well_off_their_sites": 2, "over_the_lowest_form_eV": {"r²SCAN": 2.85}}], "main_hops": [{"hop": 1, "between_forms": ["B", "A"], "atoms_that_move_A": [["Al", 0.82]], "Al_at_the_top": {"neighbours_A": {"Al": [2.42, 2.52, 2.52, 2.52, 2.52, 2.87], "Sc": [3.02, 3.02, 3.02, 3.02]}, "next_atom_beyond_those_A": 4.1, "Voronoi_volume_A3": 14.9}, "top": "Its higher end, as no barrier was found between the two.", "top_over_its_two_ends_eV": {"r²SCAN": [0.0, 0.07]}, "top_over_the_lowest_form_eV": {"r²SCAN": 0.07}}], "lowest_route_in_any_direction": {"hops_in_a_repeat": 2, "repeat_A": 4.09, "highest_hop": 1, "migration_barrier_eV": {"r²SCAN": 0.07, "PBEsol": 0.04, "RPBE": 0.05}}}], "at_the_interface": [{"defect": "the Al interstitial", "searched": {"PET-MAD": {"starts": 246, "forms": 15, "paths": 25}, "r²SCAN": {"forms": 8, "paths": 3}}, "forms": [{"form": "A", "atoms_between_sites": ["Al", "Al"], "Al_atom_farthest_off_a_site": {"height_A": -2.32, "neighbours_A": {"Al": [2.47, 2.47, 2.47, 2.61, 2.61, 2.61]}, "next_atom_beyond_those_A": 2.94, "Voronoi_volume_A3": 15.2, "from_the_nearest_Al_site_A": 1.79}, "host_atoms_well_off_their_sites": 1, "over_the_lowest_form_eV": {"r²SCAN": 0.0}}, {"form": "B", "atoms_between_sites": ["Al"], "Al_atom_farthest_off_a_site": {"height_A": -4.03, "neighbours_A": {"Al": [2.53, 2.53, 2.53, 2.56, 2.56, 2.56]}, "next_atom_beyond_those_A": 3.21, "Voronoi_volume_A3": 15.6, "from_the_nearest_Al_site_A": 1.98}, "host_atoms_well_off_their_sites": 1, "over_the_lowest_form_eV": {"r²SCAN": 0.01}}, {"form": "C", "antisites": ["Al on Sc", "Sc on Al"], "atoms_between_sites": ["Al"], "Al_atom_farthest_off_a_site": {"height_A": -0.47, "neighbours_A": {"N": [1.96, 1.96, 1.97]}, "next_atom_beyond_those_A": 2.76, "Voronoi_volume_A3": 12.1, "from_the_nearest_Al_site_A": 2.83}, "host_atoms_well_off_their_sites": 3, "over_the_lowest_form_eV": {"r²SCAN": 1.76}}, {"form": "D", "atoms_between_sites": ["Al", "Al", "Al", "Al"], "Al_atom_farthest_off_a_site": {"height_A": -0.3, "neighbours_A": {"N": [1.93, 1.93, 1.93]}, "next_atom_beyond_those_A": 2.41, "Voronoi_volume_A3": 10.6, "from_the_nearest_Al_site_A": 1.63}, "host_atoms_well_off_their_sites": 4, "over_the_lowest_form_eV": {"r²SCAN": 2.58}}, {"form": "E", "antisites": ["Al on Sc"], "atoms_between_sites": ["Al", "Sc"], "Al_atom_farthest_off_a_site": {"height_A": -0.53, "neighbours_A": {"N": [1.95, 1.98, 1.98]}, "next_atom_beyond_those_A": 2.86, "Voronoi_volume_A3": 12.8, "from_the_nearest_Al_site_A": 2.84}, "host_atoms_well_off_their_sites": 3, "over_the_lowest_form_eV": {"r²SCAN": 2.63}}, {"form": "F", "atoms_between_sites": ["Al", "Al"], "Al_atom_farthest_off_a_site": {"height_A": -4.29, "neighbours_A": {"Al": [2.24, 2.4, 2.49, 2.74, 2.79, 2.91], "Sc": [2.39, 2.65]}, "next_atom_beyond_those_A": 3.38, "Voronoi_volume_A3": 14.0, "from_the_nearest_Al_site_A": 1.36}, "host_atoms_well_off_their_sites": 2, "over_the_lowest_form_eV": {"r²SCAN": 3.45}}], "main_hops": [{"hop": 1, "between_forms": ["B", "A"], "atoms_that_move_A": [["Al", 1.28], ["Al", 1.26]], "Al_at_the_top": {"height_A": -3.78, "neighbours_A": {"Al": [2.45, 2.52, 2.52, 2.53, 2.53, 2.84], "Sc": [3.0, 3.01, 3.02, 3.03]}, "next_atom_beyond_those_A": 4.0, "Voronoi_volume_A3": 14.9}, "top_over_its_two_ends_eV": {"r²SCAN": [0.11, 0.13]}, "top_over_the_lowest_form_eV": {"r²SCAN": 0.13}}], "lowest_route_along_[10-1]": {"hops_in_a_repeat": 2, "repeat_A": {"[10-1]": 2.89, "[-12-1]": 5.0}, "highest_hop": 1, "migration_barrier_eV": {"r²SCAN": 0.13, "PBEsol": 0.12, "RPBE": 0.12}}, "lowest_route_along_[-12-1]": {"hops_in_a_repeat": 2, "repeat_A": {"[10-1]": 2.89, "[-12-1]": 5.0}, "highest_hop": 1, "migration_barrier_eV": {"r²SCAN": 0.13, "PBEsol": 0.12, "RPBE": 0.12}}}], "result": {"in the perfect crystal": {"migration_barrier_eV": {"r²SCAN": 0.07, "PBEsol": 0.04, "RPBE": 0.05}}, "along [10-1]": {"migration_barrier_eV": {"r²SCAN": 0.13, "PBEsol": 0.12, "RPBE": 0.12}}, "along [-12-1]": {"migration_barrier_eV": {"r²SCAN": 0.13, "PBEsol": 0.12, "RPBE": 0.12}}, "segregation_energy_eV_negative_if_bound": {"r²SCAN": -0.6, "PBEsol": -0.59, "RPBE": -0.56}, "easiest_top_over_the_lowest_state_in_the_perfect_crystal_eV": {"r²SCAN": -0.47, "PBEsol": -0.47, "RPBE": -0.45}, "easiest_direction_less_the_perfect_crystal_eV": {"r²SCAN": 0.05, "PBEsol": 0.08, "RPBE": 0.06}, "agreement": "In PBEsol and RPBE the migration barrier is higher along the interface. In r²SCAN the difference is within 0.05 eV of zero. They span 0.03 eV, or 38% of the largest.", "with_the_segregation_energy_counted": {"about": "That difference plus the segregation energy is the change in the activation energy of the flux that this defect carries, while it's dilute and in equilibrium with the perfect crystal. A strongly bound one soon fills its sites, and then gains less. Another defect may carry more.", "easiest_direction_less_the_perfect_crystal_eV": {"r²SCAN": -0.54, "PBEsol": -0.51, "RPBE": -0.5}, "agreement": "The methods agree on the sign. In r²SCAN, PBEsol and RPBE that flux has a lower activation energy along the interface. They span 0.04 eV, or 7% of the largest."}, "log10_rates": {"about": "The common logarithm of (kT/h) exp(−E/kT), per second, with that migration barrier as E. The prefactor is assumed, and entropies and correlation are left out, so it may be off by a few powers of ten. It's for a defect that is already there.", "at_100_C": {"easiest direction": {"r²SCAN": 11.1, "PBEsol": 11.3, "RPBE": 11.3, "spread": 0.2}, "perfect crystal": {"r²SCAN": 11.9, "PBEsol": 12.4, "RPBE": 12.2, "spread": 0.5}}, "at_400_C": {"easiest direction": {"r²SCAN": 12.2, "PBEsol": 12.2, "RPBE": 12.2, "spread": 0.0}, "perfect crystal": {"r²SCAN": 12.6, "PBEsol": 12.8, "RPBE": 12.8, "spread": 0.2}}}}, "structures": {"of": "the Al interstitial, at the interface, relaxed in r²SCAN", "cell_A": [[8.6688, 5.0049, 0.0], [-8.6688, 5.0049, 0.0], [2.8896, -1.6683, 21.8474]], "interface_at_z_A": 10.92, "symbols": "Sc Ti Ti Ti Ti N N N N Sc Ti Ti Ti Ti N N N N Sc Ti Ti Ti Ti N N N N Al Al Al Al Al Al Al Al Al Sc Sc Sc Sc Sc N N N N Ti Ti Ti Ti N N N N Ti Ti Ti Ti N N N N Sc Sc Sc Sc Sc N N N N Ti Ti Ti Ti N N N N Ti Ti Ti Ti N N N N Sc Sc Sc Sc Sc N N N N Ti Ti Ti Ti N N N N Ti Ti Ti Ti N N N N Al Al Al Al Al Al Al Al Al Al Al Al Al Al Al Al Al Al Al Al Al Al Al Al Al Al Al Al Al Al Al Al Al Al Al Al Al Al Al Al Al Al Al Al Al Al", "lowest_form_A": [[4.33, 0.84, 20.41], [7.22, -0.83, 17.76], [2.89, 1.67, 17.79], [4.33, -0.82, 17.79], [5.76, 1.67, 17.79], [5.8, -0.01, 19.09], [1.44, 2.51, 19.23], [2.85, -0.01, 19.09], [4.33, 2.54, 19.09], [1.44, 5.84, 20.41], [4.33, 4.18, 17.76], [0.0, 6.68, 17.79], [1.44, 4.18, 17.79], [2.88, 6.68, 17.79], [2.91, 4.99, 19.09], [-1.45, 7.51, 19.23], [-0.04, 4.99, 19.09], [1.44, 7.55, 19.09], [7.22, 5.84, 20.41], [10.11, 4.18, 17.76], [5.78, 6.68, 17.79], [7.22, 4.18, 17.79], [8.65, 6.68, 17.79], [8.69, 4.99, 19.09], [4.33, 7.51, 19.23], [5.74, 4.99, 19.09], [7.22, 7.55, 19.09], [-0.05, 3.37, 20.22], [1.44, 0.79, 20.22], [2.93, 3.37, 20.22], [-2.94, 8.37, 20.22], [-1.45, 5.79, 20.22], [0.04, 8.37, 20.22], [2.84, 8.37, 20.22], [4.33, 5.79, 20.22], [5.82, 8.37, 20.22], [4.33, 0.84, 0.8], [-1.46, 4.18, 3.13], [1.44, 2.51, 5.66], [4.2, 0.91, 7.92], [-1.43, 4.16, 10.17], [2.91, 0.01, 11.56], [4.34, 2.48, 11.55], [5.75, 0.02, 11.52], [1.44, 2.51, 11.55], [4.34, 0.83, 12.88], [-0.02, 3.35, 12.87], [1.44, 0.83, 12.87], [2.9, 3.35, 12.87], [2.88, 1.68, 14.09], [7.21, -0.82, 14.07], [5.78, 1.68, 14.08], [4.33, -0.84, 14.08], [4.33, 2.51, 15.32], [2.88, 0.0, 15.32], [1.44, 2.51, 15.33], [5.78, 0.0, 15.32], [2.88, 3.34, 16.56], [1.44, 0.85, 16.56], [-0.0, 3.34, 16.56], [4.33, 0.84, 16.57], [1.44, 5.85, 0.8], [-4.33, 9.19, 3.13], [-1.45, 7.52, 5.54], [1.44, 5.7, 7.92], [-4.37, 9.17, 10.17], [0.01, 5.04, 11.56], [1.44, 7.49, 11.51], [2.86, 5.04, 11.56], [-1.45, 7.52, 11.42], [1.44, 5.86, 12.88], [-2.9, 8.36, 12.84], [-1.46, 5.84, 12.84], [0.0, 8.35, 12.84], [-0.02, 6.68, 14.08], [4.33, 4.18, 14.07], [2.89, 6.68, 14.08], [1.44, 4.18, 14.09], [1.44, 7.52, 15.32], [-0.01, 5.01, 15.32], [-1.45, 7.51, 15.32], [2.88, 5.01, 15.32], [-0.01, 8.34, 16.56], [-1.45, 5.85, 16.56], [-2.89, 8.34, 16.56], [1.44, 5.85, 16.57], [7.22, 5.85, 0.8], [1.44, 9.17, 3.13], [4.33, 7.52, 5.54], [7.34, 5.92, 7.92], [1.44, 9.21, 10.17], [5.8, 5.03, 11.51], [7.21, 7.49, 11.55], [8.63, 5.02, 11.56], [4.33, 7.52, 11.42], [7.2, 5.84, 12.88], [2.87, 8.35, 12.84], [4.33, 5.84, 12.84], [5.78, 8.36, 12.84], [5.76, 6.69, 14.08], [10.11, 4.17, 14.07], [8.66, 6.68, 14.09], [7.22, 4.17, 14.08], [7.22, 7.51, 15.32], [5.77, 5.01, 15.32], [4.33, 7.51, 15.31], [8.66, 5.01, 15.32], [5.76, 8.34, 16.56], [4.33, 5.85, 16.56], [2.89, 8.34, 16.56], [7.22, 5.84, 16.57], [-0.02, 3.35, 0.81], [1.44, 0.83, 0.81], [2.89, 3.35, 0.81], [2.87, 1.68, 3.17], [1.44, 4.16, 3.17], [0.01, 1.68, 3.17], [5.79, -0.0, 5.56], [4.37, 2.44, 5.41], [2.96, 0.0, 5.41], [-0.49, 3.62, 7.52], [1.44, 0.29, 7.52], [3.37, 3.62, 7.52], [4.33, -0.79, 10.4], [5.74, 1.65, 10.4], [-2.91, 8.36, 0.81], [-1.45, 5.83, 0.81], [0.01, 8.36, 0.81], [-0.0, 6.69, 3.16], [-1.46, 9.18, 3.16], [-2.89, 6.68, 3.15], [2.85, 5.08, 5.41], [1.44, 7.54, 5.55], [0.03, 5.08, 5.41], [-2.76, 8.39, 7.97], [-1.55, 5.94, 7.96], [-0.04, 8.21, 7.97], [0.03, 6.67, 10.4], [1.44, 4.27, 10.53], [2.85, 6.67, 10.4], [2.87, 8.36, 0.81], [4.33, 5.83, 0.81], [5.79, 8.36, 0.81], [5.77, 6.68, 3.16], [4.33, 9.18, 3.16], [2.88, 6.68, 3.16], [8.58, 5.01, 5.41], [7.18, 7.45, 5.41], [5.76, 5.0, 5.56], [2.91, 8.22, 7.97], [4.43, 5.94, 7.97], [5.64, 8.39, 7.97], [5.8, 6.66, 10.4], [7.21, 4.22, 10.4], [8.58, 6.63, 10.53], [1.44, 2.51, 8.61], [2.96, 1.63, 10.53]], "top_of_the_easiest_route_A": [[4.33, 0.84, 20.41], [7.22, -0.83, 17.76], [2.89, 1.67, 17.79], [4.33, -0.82, 17.79], [5.76, 1.67, 17.79], [5.8, -0.01, 19.09], [1.44, 2.51, 19.23], [2.85, -0.01, 19.09], [4.33, 2.54, 19.09], [1.44, 5.84, 20.41], [4.33, 4.18, 17.76], [0.0, 6.68, 17.79], [1.44, 4.18, 17.79], [2.88, 6.68, 17.79], [2.91, 4.99, 19.09], [-1.45, 7.51, 19.23], [-0.04, 4.99, 19.09], [1.44, 7.55, 19.09], [7.22, 5.84, 20.41], [10.11, 4.18, 17.76], [5.78, 6.68, 17.79], [7.22, 4.18, 17.79], [8.65, 6.68, 17.79], [8.69, 4.99, 19.09], [4.33, 7.51, 19.23], [5.74, 4.99, 19.09], [7.22, 7.55, 19.09], [-0.05, 3.37, 20.22], [1.44, 0.79, 20.22], [2.93, 3.37, 20.22], [-2.94, 8.37, 20.22], [-1.45, 5.79, 20.22], [0.04, 8.37, 20.22], [2.84, 8.37, 20.22], [4.33, 5.79, 20.22], [5.82, 8.37, 20.22], [4.32, 0.84, 0.8], [-1.45, 4.17, 3.14], [1.43, 2.51, 5.56], [4.49, 0.82, 7.91], [-1.45, 4.24, 10.09], [2.92, 0.03, 11.53], [4.32, 2.48, 11.55], [5.75, 0.01, 11.56], [1.44, 2.51, 11.43], [4.31, 0.84, 12.89], [-0.02, 3.34, 12.83], [1.44, 0.83, 12.84], [2.88, 3.35, 12.84], [2.87, 1.68, 14.08], [7.22, -0.83, 14.06], [5.78, 1.68, 14.08], [4.33, -0.84, 14.08], [4.33, 2.51, 15.32], [2.88, 0.01, 15.32], [1.44, 2.51, 15.32], [5.77, 0.0, 15.32], [2.88, 3.34, 16.56], [1.44, 0.85, 16.56], [0.0, 3.34, 16.56], [4.33, 0.84, 16.57], [1.44, 5.85, 0.8], [-4.34, 9.19, 3.14], [-1.45, 7.44, 5.65], [1.28, 5.82, 7.91], [-4.34, 9.19, 10.23], [0.02, 5.02, 11.56], [1.45, 7.48, 11.55], [2.85, 5.03, 11.53], [-1.45, 7.54, 11.51], [1.46, 5.84, 12.89], [-2.9, 8.36, 12.86], [-1.45, 5.83, 12.86], [-0.0, 8.36, 12.86], [-0.01, 6.68, 14.08], [4.32, 4.18, 14.07], [2.89, 6.68, 14.08], [1.43, 4.17, 14.08], [1.44, 7.52, 15.32], [-0.01, 5.01, 15.32], [-1.45, 7.52, 15.32], [2.88, 5.01, 15.32], [-0.01, 8.35, 16.56], [-1.45, 5.85, 16.56], [-2.89, 8.35, 16.56], [1.44, 5.84, 16.57], [7.22, 5.84, 0.81], [1.44, 9.18, 3.14], [4.34, 7.51, 5.56], [7.22, 5.81, 7.92], [1.44, 9.19, 10.22], [5.8, 5.03, 11.54], [7.22, 7.5, 11.52], [8.63, 5.03, 11.54], [4.32, 7.51, 11.43], [7.22, 5.84, 12.87], [2.88, 8.35, 12.84], [4.32, 5.84, 12.84], [5.79, 8.35, 12.83], [5.77, 6.68, 14.07], [10.11, 4.18, 14.07], [8.67, 6.68, 14.07], [7.22, 4.17, 14.09], [7.22, 7.52, 15.32], [5.77, 5.01, 15.32], [4.32, 7.51, 15.31], [8.66, 5.01, 15.32], [5.76, 8.34, 16.56], [4.33, 5.85, 16.56], [2.89, 8.34, 16.56], [7.22, 5.85, 16.57], [-0.02, 3.35, 0.81], [1.44, 0.83, 0.82], [2.91, 3.35, 0.8], [2.9, 1.66, 3.19], [1.46, 4.14, 3.12], [-0.01, 1.67, 3.18], [5.54, 0.08, 5.28], [4.3, 2.52, 5.5], [2.84, 0.0, 5.55], [-1.46, 4.8, 7.15], [2.87, 3.33, 7.94], [2.92, 1.65, 10.39], [4.34, -0.79, 10.42], [5.7, 1.63, 10.54], [-2.91, 8.36, 0.81], [-1.45, 5.83, 0.81], [0.0, 8.36, 0.81], [-0.01, 6.7, 3.14], [-1.45, 9.17, 3.2], [-2.89, 6.7, 3.14], [2.92, 5.01, 5.55], [1.47, 7.52, 5.5], [0.23, 5.08, 5.29], [-3.13, 8.54, 7.75], [-1.45, 6.84, 8.5], [0.23, 8.54, 7.75], [0.07, 6.64, 10.54], [1.43, 4.22, 10.42], [2.85, 6.66, 10.39], [2.86, 8.36, 0.8], [4.33, 5.84, 0.82], [5.79, 8.36, 0.81], [5.78, 6.67, 3.18], [4.3, 9.14, 3.12], [2.87, 6.67, 3.19], [8.64, 5.02, 5.49], [7.22, 7.48, 5.52], [5.79, 5.02, 5.49], [2.89, 8.33, 7.94], [4.21, 5.84, 7.93], [5.57, 8.12, 8.1], [5.82, 6.67, 10.43], [7.22, 4.23, 10.42], [8.62, 6.67, 10.42], [0.19, 3.12, 8.09], [1.55, 0.84, 7.94]]}, "run_times": ["search for forms and paths on the learned potential PET-MAD (157 atoms): 1,497 s on 16 vCPUs (Intel Xeon).", "r²SCAN relaxations of forms, paths and saddles in the DFT code, 13 runs (109 to 157 atoms): 128 to 1,461 s each on 8 vCPUs (AMD EPYC, Intel Xeon).", "search for forms and paths on the learned potential PET-MAD, 7 runs (109 to 157 atoms): 2 to 801 s each on 8 vCPUs (AMD EPYC, Intel Xeon).", "r²SCAN single point, with a search for lower electronic states, in the DFT code, 8 runs (156 to 157 atoms): 30 to 36 s each on one H200.", "PBEsol stresses of the perfect crystal, for its lattice, in the DFT code (4 atoms): 5 s on 16 vCPUs (AMD EPYC).", "PBEsol single point, with a search for lower electronic states, in the DFT code, 4 runs (156 to 157 atoms): 17 to 18 s each on one H200.", "RPBE stresses of the perfect crystal, for its lattice, in the DFT code (4 atoms): 5 s on 16 vCPUs (AMD EPYC).", "RPBE single point, with a search for lower electronic states, in the DFT code, 4 runs (156 to 157 atoms): 17 to 18 s each on one H200.", "r²SCAN single point, with a search for lower electronic states, in the DFT code, 4 runs (108 to 109 atoms): 394 to 553 s each on 8 vCPUs (AMD EPYC, Intel Xeon).", "PBEsol single point, with a search for lower electronic states, in the DFT code, 3 runs (108 to 109 atoms): 115 to 143 s each on 8 vCPUs (AMD EPYC).", "RPBE single point, with a search for lower electronic states, in the DFT code, 3 runs (108 to 109 atoms): 92 to 125 s each on 8 vCPUs (AMD EPYC, Intel Xeon)."]}